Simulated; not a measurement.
{"formula": "BaCaAs", "space_group": "I4/mmm", "property": "Bader charges", "method": {"name": "r²SCAN+rVV10, with Bader's analysis of the density", "program": "our DFT code", "known_error": "In our tests on over 100 crystals, our DFT code's and VASP's mean charges of an element differed by 0.01 e in the median, and by about 0.3 e at most, in perchlorates, where our DFT code's match a calculation with all the electrons."}, "notes": ["A Bader charge is not an oxidation state: in a salt it's usually smaller, and in an alloy it also counts how the atoms share the space.", "Our own script averages the atoms' charges, and gives any maximum of the density on a bond between two like atoms of a non-metal or metalloid to those atoms.", "Electrons between the atoms, as in an electride, count as an atom's unless the density has a maximum there."], "structure": {"cell": {"a": 4.742, "c": 17.099}, "sites": [["Ba", "4e", 0, 0, 0.1775], ["Ca", "4c", 0, 0.5, 0], ["As", "4e", 0, 0, 0.3772]], "relaxed_in": "r²SCAN+rVV10", "starting_structure": "a guess, made by putting other elements into another crystal's structure, and relaxing or resizing it with learned potentials"}, "values": {"mean_charges_e": {"Ba": 1.17, "Ca": 1.18, "As": -2.03}, "mean_basin_volumes_Å3": {"Ba": 31.3, "Ca": 17.0, "As": 43.9}, "electrons_outside_the_atoms_per_formula_unit": 0.32}, "ground_state": {"method": "r²SCAN+rVV10", "program": "our DFT code", "energy_above_hull_meV_per_atom": 2, "magnetic_order": "none"}, "notes_on_the_results": {"notes": ["The density has maxima away from the nuclei, whose 0.32 electrons per formula unit belong to no atom.", "The basins leave out 4% of the cell, where the density is under 0.001 electrons per bohr³ or belongs to no atom."]}, "run_times": {"this_property": ["Our DFT code, r²SCAN+rVV10 single point with Bader charges (6 atoms, 512 k-points): 23 s on 4 vCPUs (AMD EPYC)."]}}